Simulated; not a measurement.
{"formula": "Cs6Pb2O5", "space_group": "P-1", "property": "orbital make-up of the electronic states", "method": {"name": "r²SCAN+rVV10, with Löwdin's projections of the states", "program": "our DFT code", "known_error": "In our tests on 61 crystals, our DFT code and VASP agreed within 0.05 eV on a centre and 1 point on a share nine times in ten, but another choice of orbitals often changes a share by 10 to 60% of itself, and typically moves a centre by 0.1 eV, or by 0.3 for an early metal's d and 0.7 for a metal's p."}, "notes": ["Our DFT code projects the states on free atoms' orbitals, made orthogonal by Löwdin's method, and our own script averages over energy, so counts and shares are approximate.", "A shell's centre is the mean energy of the middle 80% of its filled states, over all its element's atoms, and its marks are the means around their 10% and 90% points. Its count includes its share of the bonds, so a formally empty shell has one too.", "What a shell has below the lowest energy that is counted, as in the 2s bands of N, O and F, is left out, so its count can be short.", "Energies are from the valence-band top, and states are counted down to −12 eV, or −17 for Cs 5p and Pb 6s. A shell may have gaps between its marks, so its centre is a mean and needn't be a level. Weight in a distant band can pull a mark far out, and the centre too.", "The shares of the highest filled and the lowest empty state are means over any states that are degenerate with them. Those within 0.3 eV can differ, since a flatter band nearby can outweigh that state.", "The empty d shell of Cs isn't projected on, so the other atoms' shares take in part of that weight.", "These states are calculated without spin–orbit coupling, which would split Cs 5p and Pb 6p.", "The remaining notes are on the crystal's structure and ground state.", "The gap in r²SCAN+rVV10 is typically 20 to 30% too narrow, by our tests."], "caution": "Some of these results are doubtful; see the notes after them.", "values": {"filled_shells": {"Cs 5p": {"electrons_per_atom": 5.9, "centre_eV": -8.32, "lower_mark_eV": -9.1, "upper_mark_eV": -7.7}, "Pb 6s": {"electrons_per_atom": 1.5, "centre_eV": -6.27, "lower_mark_eV": -7.1, "upper_mark_eV": -1.7}, "Pb 6p": {"electrons_per_atom": 1.5, "centre_eV": -1.83, "lower_mark_eV": -4.5, "upper_mark_eV": -0.4}, "O 2p": {"electrons_per_atom": 5.2, "centre_eV": -1.18, "lower_mark_eV": -3.4, "upper_mark_eV": -0.3}}, "shares_within_0.3_eV_of_the_valence_band_top_percent": {"O 2p": 72, "Pb 6p": 10, "Pb 6s": 8, "the rest": 10}, "shares_within_0.3_eV_of_the_conduction_band_bottom_percent": {"Pb 6p": 28, "O 2p": 12, "Pb 6s": 2, "the rest": 58}, "shares_of_the_highest_filled_state_percent": {"O 2p": 71, "Pb 6p": 11, "Pb 6s": 10, "the rest": 8}, "shares_of_the_lowest_empty_state_percent": {"Pb 6p": 37, "O 2p": 14, "Pb 6s": 1, "the rest": 49}}, "structure": {"cell": {"a": 6.958, "b": 7.963, "c": 13.578, "alpha": 76.66, "beta": 83.16, "gamma": 88.23}, "sites": [["Cs", "2i", 0.076, 0.4065, 0.1408], ["Cs", "2i", 0.1089, 0.9045, 0.122], ["Cs", "2i", 0.1959, 0.0492, 0.3773], ["Cs", "2i", 0.2055, 0.5393, 0.3776], ["Cs", "2i", 0.2992, 0.6987, 0.6207], ["Cs", "2i", 0.4003, 0.3806, 0.8974], ["Pb", "2i", 0.2638, 0.2048, 0.6418], ["Pb", "2i", 0.3865, 0.8718, 0.8503], ["O", "2i", 0.0594, 0.2402, 0.531], ["O", "2i", 0.1162, 0.3612, 0.7382], ["O", "2i", 0.1607, 0.9459, 0.7375], ["O", "2i", 0.2149, 0.6937, 0.9689], ["O", "2i", 0.4552, 0.3095, 0.2242]], "relaxed_in": "r²SCAN+rVV10", "starting_structure": "a guess, made by putting other elements into another crystal's structure, and relaxing or resizing it with learned potentials"}, "ground_state": {"method": "r²SCAN+rVV10", "program": "our DFT code", "energy_above_hull_meV_per_atom": 0, "magnetic_order": "none"}, "notes_on_the_results": {"notes": ["The highest energy at which Cs 5p holds most of the states is −7.50 eV, and the next band begins 0.75 eV above that.", "The rest of the states lies in shells that aren't named, such as most elements' outer s, or in no orbital, as between the atoms. At the conduction-band bottom it is so large that the named shells are a poor description. Most metals' empty p shells aren't projected on, so their neighbours' counts and shares take in part of that weight."]}, "run_times": {"this_property": ["Our DFT code, r²SCAN+rVV10 single point with density of states (26 atoms, 48 k-points, 280-point k-mesh for the density of states): 4.8 min on 16 vCPUs (Intel Xeon)."]}}